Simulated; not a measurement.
{"formula": "ThRu2GeSi", "space_group": "I4mm", "property": "orbital make-up of the electronic states", "method": {"name": "r²SCAN, with Löwdin's projections of the states", "program": "our DFT code", "known_error": "In our tests on 61 crystals, our DFT code and VASP agreed within 0.05 eV on a centre and 1 point on a share nine times in ten, but another choice of orbitals often changes a share by 10 to 60% of itself, and typically moves a centre by 0.1 eV, or by 0.3 for an early metal's d and 0.7 for a metal's p."}, "notes": ["Our DFT code projects the states on free atoms' orbitals, made orthogonal by Löwdin's method, and our own script averages over energy, so counts and shares are approximate.", "A shell's centre is the mean energy of the middle 80% of its filled states, over all its element's atoms, and its marks are the means around their 10% and 90% points. Its count includes its share of the bonds, so a formally empty shell has one too.", "Energies are from the Fermi level, and states are counted down to −12 eV, or −17 for Th 6d, Ge 4s, Ge 4p and Si 3p. A shell may have gaps between its marks, so its centre is a mean and needn't be a level. Weight in a distant band can pull a mark far out, and the centre too.", "Densities of states are of both spins, and are converged to about 5%, except beside narrow peaks and in dips. Those at the Fermi level are averaged over about 0.1 eV, so beside a steep edge they take in its tail.", "The rest of the states lies in shells that aren't named, such as most elements' outer s, or in no orbital, as between the atoms. Most metals' empty p shells aren't projected on, so their neighbours' counts and shares take in part of that weight.", "The d shell of Th is wide enough to take in part of the neighbours' states, so its weight in the filled states and at the Fermi level can be too high.", "The f shell of Th is empty in the free atom, so its count is mixed in from other states, and its weight in the filled states and at the Fermi level depends much on the projection.", "These states are calculated without spin–orbit coupling, which would split Th 5f and Th 6d."], "structure": {"cell": {"a": 4.245, "c": 9.839}, "sites": [["Th", "2a", 0, 0, 0], ["Ru", "4b", 0, 0.5, 0.2437], ["Ge", "2a", 0, 0, 0.3706], ["Si", "2a", 0, 0, 0.6355]], "relaxed_in": "r²SCAN", "starting_structure": "a guess, made by putting other elements into another crystal's structure, and relaxing or resizing it with learned potentials"}, "values": {"filled_shells": {"Th 6d": {"electrons_per_atom": 2.6, "centre_eV": -2.91, "lower_mark_eV": -7.7, "upper_mark_eV": -0.5}, "Th 5f": {"electrons_per_atom": 0.5, "centre_eV": -2.01, "lower_mark_eV": -5.1, "upper_mark_eV": -0.3}, "Ru 4d": {"electrons_per_atom": 7.5, "centre_eV": -2.54, "lower_mark_eV": -5.0, "upper_mark_eV": -0.9}, "Ge 4s": {"electrons_per_atom": 1.3, "centre_eV": -9.4, "lower_mark_eV": -10.3, "upper_mark_eV": -5.1}, "Ge 4p": {"electrons_per_atom": 2.7, "centre_eV": -3.57, "lower_mark_eV": -5.9, "upper_mark_eV": -1.1}, "Si 3p": {"electrons_per_atom": 2.6, "centre_eV": -3.67, "lower_mark_eV": -5.8, "upper_mark_eV": -1.2}}, "states_at_the_fermi_level_per_eV_per_atom": 0.45, "mean_states_per_eV_per_atom_in_ranges_from_the_fermi_level": {"−1.5 to 0 eV": 0.75, "−0.3 to 0 eV": 0.49, "0 to 0.3 eV": 0.38, "0 to 1.5 eV": 0.48}, "shares_at_the_fermi_level_percent": {"Ru 4d": 37, "Th 6d": 25, "Th 5f": 10, "Ge 4p": 9, "Si 3p": 7, "Ge 4s": 1, "the rest": 11}, "states_at_the_fermi_level_per_eV_per_atom_of_its_element": {"Th 6d": 0.55, "Th 5f": 0.22, "Ru 4d": 0.42, "Ge 4s": 0.023, "Ge 4p": 0.2, "Si 3p": 0.15}}, "ground_state": {"method": "r²SCAN", "program": "our DFT code", "energy_above_hull_meV_per_atom": 0, "magnetic_order": "none"}, "notes_on_the_results": {"notes": ["Within 1.5 eV of the Fermi level the density of states, per eV and atom and averaged over about 0.1 eV, is highest (1.28) at the lower end of that range. Within 1.5 eV of the Fermi level it is lowest (0.34) at +0.40 eV."]}, "run_times": {"this_property": ["Our DFT code, r²SCAN single point with density of states (5 atoms, 9×9×9 k-mesh, 17×17×17 k-mesh for the density of states): 31 s on 4 vCPUs (AMD EPYC)."]}}